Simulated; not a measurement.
{"reaction": "GaF3 + SiH(CH3)3 → GaHF2 + SiF(CH3)3", "what": "Exchange of ligands in the gas: F on Ga changes places with H on the Si of SiH(CH3)3.", "about": "One reaction of two uncharged molecules in the gas. The first is a precursor for atomic layer or chemical vapour deposition, a fragment of one or the product of its earlier exchanges, and the other a co-reactant, etchant, by-product or radical that it may meet. Such reactions run where doses overlap, and are only analogues of those on a surface. The reaction was listed by rule, so the same pair may react faster in another way, and its molecules may never have been made. Each is taken as a monomer, though some, such as BH3 and many of Al's, dimerise. Formulas show which atoms are joined, and no multiple bonds.", "method": {"program": "PySCF 2.15.1, in Gaussian basis sets with density fitting. Elements beyond Kr have scalar-relativistic core potentials, and lighter ones no relativity.", "search": "The learned potential OrbMol-v2 searched each molecule's shapes, conformers and spins. It sought the path from random guesses with the bonds half made, and by drawing the free molecules together, and followed each saddle down on both sides. Isomers of one complex are taken to interconvert freely.", "structures": "The lowest few forms of each molecule and the lowest path's saddles were relaxed in ωB97X-D3(BJ), in def2-TZVP with def2-SVP on C and H. So were that path's intermediates, and the reactants' complex and the deepest one where the potential binds them by over 34 kJ/mol, in one whole spin. That functional also gave the harmonic vibrations (by finite differences), the dipoles, the Mayer bond orders and the Hirshfeld charges, whose free atoms are spherical, spin-restricted Hartree–Fock ones.", "energies": "Single points on those structures in def2-TZVPD, with no counterpoise correction. ωB97M-V is the main method, and each molecule has the spin that is lowest in it. Open shells are unrestricted, and so is a singlet saddle, pair's complex or molecule with a partly filled d shell, where ωB97X-D3(BJ) finds that lower. Those states were tested for stability only in that functional, from which the others start. The d⁰ molecules of Cr, Ru and Os were tested too, unless a doubt says otherwise, but are taken as open shells only where all four functionals prefer that by 8 kJ/mol or more, since exact exchange favours it. Other singlet molecules are restricted and untested. r²SCAN has no exact exchange, and usually puts barriers too low. Spin–orbit coupling is left out, but for the levels of free O, OH and halogen atoms, which are from separate first-order PBE0 runs in our DFT code.", "CCSD(T)": "On restricted Hartree–Fock orbitals with a frozen core, in def2-TZVPP, plus MP2's change on going to def2-QZVPP. It isn't extrapolated to a complete basis. Transition metals' outer s and p shells, and the d shells of Ga to Br and In to I, are correlated in these valence bases with no counterpoise correction, which overbinds their saddles and complexes (by up to 26 kJ/mol, or 39%, in a few tests in MP2).", "thermal_terms": "Ideal gases at 1 bar, of rigid rotors with unscaled harmonic vibrations, each in one conformer. The entropy of modes under about 100 cm⁻¹ is damped by Grimme's formula. All the methods share these terms.", "rates": "Transition-state theory from the free reactants over each saddle, with Eckart's tunnelling. That is in series with their meeting, as hard spheres 5 Å across, and with the products' parting, by detailed balance with such a meeting (or for a single product, with its falling apart at kT/h). They're forward rates, in the limit of high pressure, with any complex in a steady state. An error of 10 kJ/mol changes one eightfold at 300 °C. The shared entropies' error can be tenfold too, and isn't in the spread."}, "known_errors": ["Against measurements on small molecules, ωB97M-V missed three of our five marks. Its reaction enthalpies are off by 7 kJ/mol on average (8%) in 27 cases with no transition metal, which passed, and by 20 (24%) in 14 with one, which missed. Its 16 rates of abstraction are off threefold on average, which passed. Its 12 other rates are off twentyfold, and their changes between like cases by 106%, which missed. The worst are its only two of transition metals: Ti(NMe2)4 with NH3 is ten million times too slow, for no known reason, and Fe(CO)4 with H2, which changes spin, 20,000 times too fast. Its 20 activation energies are off by 7 kJ/mol (42%), which missed. In that order CCSD(T), which lacks that Ti case, is off by 6%, 16%, elevenfold, eightfold and 21%. Four more cases have no calculated rate. Nearly all the rates are of silanes and germanes, and none is of Mo, W, Ru, Rh or Ir, nor of an exchange between centres, a silylation, an addition to an oxo or a transfer of O.", "In 47 random cases with a rate, most of them small, a separate search from other random starts gave one over ten times higher in 1 (2%), by 300,000 times, and over ten times lower in 2.", "DFT refines only the potential's lowest saddle for a stage, unless that fails. "], "molecules": {"GaF3": {"spin": "singlet", "reacting_bonds": ["Ga–F 1.73 Å, order 1.06"], "charges_e": ["Ga +0.83"], "dipole_D": 0.02, "symmetry_number": 6}, "SiH(CH3)3": {"spin": "singlet", "reacting_bonds": ["Si–H 1.49 Å, order 0.94"], "charges_e": ["Si +0.36"], "dipole_D": 0.64, "symmetry_number": 3}, "GaHF2": {"spin": "singlet", "reacting_bonds": ["Ga–H 1.54 Å, order 0.97"], "charges_e": ["Ga +0.68"], "dipole_D": 2.55, "symmetry_number": 2}, "SiF(CH3)3": {"spin": "singlet", "reacting_bonds": ["Si–F 1.62 Å, order 1.07"], "charges_e": ["Si +0.45"], "dipole_D": 1.9, "symmetry_number": 3}}, "reaction_enthalpy_at_298_K_kJ_mol": {"ωB97M-V": -105.7, "PW6B95-D3(BJ)": -102.1, "PBE0-D3(BJ)": -99.2, "r²SCAN-D4": -102.2, "CCSD(T)": -99.6, "range": "6.5 kJ/mol, 6% of their mean size", "signs": "agree"}, "of_which_zero_point_kJ_mol": -2.5, "reaction_entropy_at_298_K_J_mol_K": 6.3, "ωB97M-V_reaction_free_energy_at_1_bar_kJ_mol": {"100 °C": -108.0, "200 °C": -108.7, "300 °C": -109.4, "400 °C": -110.2}, "paths": [{"whole_spin": "singlet", "tries": 128, "path": "The lowest found. A lower one may exist.", "stages": [{"saddle_between": "the reactants' complex and the products' complex, by descents on the potential, whose saddle is like this one", "imaginary_mode_cm-1": "214i", "enthalpy_over_the_free_reactants_at_298_K_kJ_mol": {"ωB97M-V": -23.5, "PW6B95-D3(BJ)": -23.2, "PBE0-D3(BJ)": -23.0, "r²SCAN-D4": -30.3, "CCSD(T)": -16.5, "range": "13.8 kJ/mol, 59% of their mean size", "signs": "agree"}, "of_which_zero_point_kJ_mol": 2.9, "entropy_at_298_K_J_mol_K": -162.5, "parting": ["Ga–F 1.88 Å, order 0.57", "Si–H 1.86 Å, order 0.38"], "forming": ["Ga–H 1.63 Å, order 0.56", "Si–F 1.99 Å, order 0.42"], "other_bonds_between_the_two": ["Ga–Si 2.85 Å, order 0.17"], "charge_on_the_first_reactants_atoms_e": -0.2, "structure_Å": "Ga 0.00 0.00 0.00; F -1.47 -0.49 -1.06; F -0.18 1.65 0.57; F 1.49 -0.44 -0.80; C -2.01 -2.81 1.84; H -2.84 -3.54 1.88; H -2.12 -2.13 2.70; H -1.06 -3.36 1.95; Si -2.12 -1.89 0.20; H -0.61 -1.14 0.99; C -1.75 -3.15 -1.11; H -0.66 -3.31 -1.18; H -2.22 -4.11 -0.85; H -2.10 -2.83 -2.10; C -3.72 -0.97 0.26; H -3.61 -0.06 0.87; H -4.50 -1.59 0.74; H -4.06 -0.66 -0.74"}], "lowest_complexes_found": [{"what": "the products' complex", "enthalpy_over_the_free_reactants_at_298_K_kJ_mol": {"ωB97M-V": -174.7, "PW6B95-D3(BJ)": -168.7, "PBE0-D3(BJ)": -163.6, "r²SCAN-D4": -173.8, "range": "11.1 kJ/mol, 7% of their mean size", "signs": "agree"}, "entropy_at_298_K_J_mol_K": -142.5, "parting": ["Ga–F 2.07 Å, order 0.29", "Si–H 4.45 Å, order 0.00"], "forming": ["Ga–H 1.54 Å, order 0.97", "Si–F 1.69 Å, order 0.79"], "charge_on_the_first_reactants_atoms_e": -0.23}, {"what": "the reactants' complex", "enthalpy_over_the_free_reactants_at_298_K_kJ_mol": {"ωB97M-V": -67.2, "PW6B95-D3(BJ)": -69.5, "PBE0-D3(BJ)": -70.9, "r²SCAN-D4": -76.8, "range": "9.6 kJ/mol, 14% of their mean size", "signs": "agree"}, "entropy_at_298_K_J_mol_K": -136.8, "parting": ["Ga–F 1.76 Å, order 0.93", "Si–H 1.56 Å, order 0.64"], "forming": ["Ga–H 1.78 Å, order 0.29", "Si–F 3.24 Å, order 0.02"], "other_bonds_between_the_two": ["Ga–Si 2.99 Å, order 0.15"], "charge_on_the_first_reactants_atoms_e": -0.27}]}], "rates": {"°C": [100, 200, 300, 400], "log10_rate_constant_cm3_per_molecule_and_s": {"ωB97M-V": [-11.7, -12.3, -12.6, -12.9], "PW6B95-D3(BJ)": [-11.7, -12.3, -12.7, -12.9], "PBE0-D3(BJ)": [-11.8, -12.3, -12.7, -12.9], "r²SCAN-D4": [-10.8, -11.5, -12.0, -12.3], "CCSD(T)": [-12.7, -13.1, -13.3, -13.4], "range": [1.9, 1.6, 1.3, 1.1]}, "ωB97M-V_log10_chance_per_collision": [-2.2, -2.8, -3.2, -3.5], "ωB97M-V_limited_at_300_°C_by": "a saddle", "ωB97M-V_tunnelling_factor_at_the_highest_saddle": [1.0, 1.0, 1.0, 1.0]}, "doubts": ["Some of these results are doubtful; see the notes after them."], "notes_on_the_results": {"doubts": ["Its highest saddle lies below the free reactants in electronic energy, where transition-state theory overstates the rate. No barrier was sought on the way into the complex before it."]}, "run_times": ["search over shapes, conformers and spins, with the learned potential OrbMol-v2, 4 runs (4 to 14 atoms): 16 to 20 s each on 4 vCPUs (AMD EPYC, Intel Xeon).", "ωB97X-D3(BJ) relaxations and vibrations, and single points in four functionals, in PySCF, 3 runs (4 to 14 atoms): 55 to 213 s each on 4 vCPUs (AMD EPYC, Intel Xeon).", "ωB97X-D3(BJ) relaxations and vibrations, and single points in four functionals, in PySCF (14 atoms): 220 s on 8 vCPUs (Intel Xeon).", "search for a reaction's path, with the learned potential OrbMol-v2, 2 runs (18 atoms): 653 to 701 s each on 16 vCPUs (AMD EPYC).", "ωB97X-D3(BJ) saddle search and vibrations, and single points in four functionals, in PySCF (18 atoms): 1,391 s on 8 vCPUs (Intel Xeon).", "ωB97X-D3(BJ) relaxation of a complex, its vibrations, and single points in four functionals, in PySCF, 2 runs (18 atoms): 1,102 to 1,428 s each on 8 vCPUs (Intel Xeon).", "CCSD(T) in a triple-zeta basis, and MP2 in that and a quadruple-zeta one, in PySCF (18 atoms): 2,973 s on 32 vCPUs (AMD EPYC).", "CCSD(T) in a triple-zeta basis, and MP2 in that and a quadruple-zeta one, in PySCF, 2 runs (4 atoms): 49 to 91 s each on 4 vCPUs (AMD EPYC, Intel Xeon).", "CCSD(T) in a triple-zeta basis, and MP2 in that and a quadruple-zeta one, in PySCF, 2 runs (14 atoms): 525 to 721 s each on 8 vCPUs (AMD EPYC, Intel Xeon)."]}